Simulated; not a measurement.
{"series": "Wet etching by water, helped by H₂PO₄⁻, with 3 further water molecules: Si–OSiH₃, with OSiH₃ or CH₃ on the centre", "what_changes": "the number of CH₃ groups on the centre", "about": "These values are gathered from the members' own records, and the series may have further members that aren't given here. A pair of members is compared in the methods that have both. The methods disagree on it if two put it in opposite orders, each by more than any stated margin, and it's otherwise too close to tell if one is within that margin. Signs are counted likewise. A percentage is null where the mean size is within the margin. Agreement between methods doesn't show that they're right.", "quantities": [{"quantity": "the free-energy barrier at 25 °C, in kJ/mol, as the largest rise from the separate reactants, their complex or an intermediate", "methods_and_checks": ["Each cluster is a free molecule, whose name gives the bond that breaks after a dash, or as atoms 1 and 2 of its SMILES, and one step's rate isn't a film's etch rate. The functionals' values are def2-TZVPD single points by PySCF 2.15.1, in SMD water unless another continuum is named, on B3LYP-D4's structures, which a learned potential proposed, and with B3LYP-D4's vibrations. Any CCSD(T) is Psi4 1.11's DLPNO, with MP2's correction to the basis limit and ωB97M-V's solvation. The separate reactants are the cluster alone, and the etchant with its waters, each at 1 mol/L but for water, which is pure. Every method's barrier is along the path whose top is the lowest found by ωB97M-V, though it may start from a minimum beside that path, and every method's highest free energy is on that same path, which needn't be the lowest by the other methods. These calculations missed their check against measurements. ωB97M-V's barriers are 13 kJ/mol (17%) off on average for molecules in water, and order 49 of 53 clearly different pairs rightly, but its differences are about as far off as the measured ones are large. Against films' etch rates it's 27 kJ/mol (30%) off for Si, Ge and their compounds, and 44 (54%) too low for metals' oxides. It orders only 24 of 35 clear pairs of films rightly, and wrongly makes nitride faster than silica in dilute HF, and Ge slower than Si in H₂O₂.", "Water's own path also runs in such a bath, so a barrier above water's doesn't mean that this etchant slows the step."], "members": [{"member": "Si(OSiH₃)₂(CH₃)–OSiH₃", "note": "Associative.", "ωB97M-V": 84.6, "PBE0-D3(BJ)": 84.5, "r²SCAN-D4": 84.1, "LC-ωPBE-D3(BJ)": 81.1, "ωB97M-V in C-PCM": 82.0}, {"member": "Si(CH₃)₃–OSiH₃", "note": "Direct.", "ωB97M-V": 128.6, "PBE0-D3(BJ)": 131.1, "r²SCAN-D4": 130.9, "LC-ωPBE-D3(BJ)": 126.7, "ωB97M-V in C-PCM": 151.2}], "agreement": {"margin": 4.0, "all methods": {"on_each_member's_sign": {"agree": 2, "disagree": 0}, "on_each_pair's_order": {"agree": 1, "disagree": 0}}, "PBE0-D3(BJ) against ωB97M-V": {"on_each_member's_sign": {"agree": 2, "disagree": 0}, "on_each_pair's_order": {"agree": 1, "disagree": 0}, "mean_difference": 1.2, "mean_absolute_difference_as_percent_of_the_mean_size": 1.2, "mean_absolute_difference_in_changes_between_members_as_percent_of_their_mean_size": 5.9}, "r²SCAN-D4 against ωB97M-V": {"on_each_member's_sign": {"agree": 2, "disagree": 0}, "on_each_pair's_order": {"agree": 1, "disagree": 0}, "mean_difference": 0.9, "mean_absolute_difference_as_percent_of_the_mean_size": 1.3, "mean_absolute_difference_in_changes_between_members_as_percent_of_their_mean_size": 6.4}, "LC-ωPBE-D3(BJ) against ωB97M-V": {"on_each_member's_sign": {"agree": 2, "disagree": 0}, "on_each_pair's_order": {"agree": 1, "disagree": 0}, "mean_difference": -2.7, "mean_absolute_difference_as_percent_of_the_mean_size": 2.5, "mean_absolute_difference_in_changes_between_members_as_percent_of_their_mean_size": 3.6}, "ωB97M-V in C-PCM against ωB97M-V": {"on_each_member's_sign": {"agree": 2, "disagree": 0}, "on_each_pair's_order": {"agree": 1, "disagree": 0}, "mean_difference": 10.0, "mean_absolute_difference_as_percent_of_the_mean_size": 11.8, "mean_absolute_difference_in_changes_between_members_as_percent_of_their_mean_size": 57.3}}}, {"quantity": "the path's highest free energy above the separate reactants at 25 °C, in kJ/mol", "methods_and_checks": ["Each cluster is a free molecule, whose name gives the bond that breaks after a dash, or as atoms 1 and 2 of its SMILES, and one step's rate isn't a film's etch rate. The functionals' values are def2-TZVPD single points by PySCF 2.15.1, in SMD water unless another continuum is named, on B3LYP-D4's structures, which a learned potential proposed, and with B3LYP-D4's vibrations. Any CCSD(T) is Psi4 1.11's DLPNO, with MP2's correction to the basis limit and ωB97M-V's solvation. The separate reactants are the cluster alone, and the etchant with its waters, each at 1 mol/L but for water, which is pure. Every method's barrier is along the path whose top is the lowest found by ωB97M-V, though it may start from a minimum beside that path, and every method's highest free energy is on that same path, which needn't be the lowest by the other methods. These calculations missed their check against measurements. ωB97M-V's barriers are 13 kJ/mol (17%) off on average for molecules in water, and order 49 of 53 clearly different pairs rightly, but its differences are about as far off as the measured ones are large. Against films' etch rates it's 27 kJ/mol (30%) off for Si, Ge and their compounds, and 44 (54%) too low for metals' oxides. It orders only 24 of 35 clear pairs of films rightly, and wrongly makes nitride faster than silica in dilute HF, and Ge slower than Si in H₂O₂.", "Water's own path also runs in such a bath, so a barrier above water's doesn't mean that this etchant slows the step."], "members": [{"member": "Si(OSiH₃)₂(CH₃)–OSiH₃", "ωB97M-V": 84.6, "PBE0-D3(BJ)": 84.5, "r²SCAN-D4": 84.1, "LC-ωPBE-D3(BJ)": 81.1, "ωB97M-V in C-PCM": 82.0}, {"member": "Si(CH₃)₃–OSiH₃", "ωB97M-V": 128.6, "PBE0-D3(BJ)": 131.1, "r²SCAN-D4": 130.9, "LC-ωPBE-D3(BJ)": 126.7, "ωB97M-V in C-PCM": 151.2}], "agreement": {"margin": 4.0, "all methods": {"on_each_member's_sign": {"agree": 2, "disagree": 0}, "on_each_pair's_order": {"agree": 1, "disagree": 0}}, "PBE0-D3(BJ) against ωB97M-V": {"on_each_member's_sign": {"agree": 2, "disagree": 0}, "on_each_pair's_order": {"agree": 1, "disagree": 0}, "mean_difference": 1.2, "mean_absolute_difference_as_percent_of_the_mean_size": 1.2, "mean_absolute_difference_in_changes_between_members_as_percent_of_their_mean_size": 5.9}, "r²SCAN-D4 against ωB97M-V": {"on_each_member's_sign": {"agree": 2, "disagree": 0}, "on_each_pair's_order": {"agree": 1, "disagree": 0}, "mean_difference": 0.9, "mean_absolute_difference_as_percent_of_the_mean_size": 1.3, "mean_absolute_difference_in_changes_between_members_as_percent_of_their_mean_size": 6.4}, "LC-ωPBE-D3(BJ) against ωB97M-V": {"on_each_member's_sign": {"agree": 2, "disagree": 0}, "on_each_pair's_order": {"agree": 1, "disagree": 0}, "mean_difference": -2.7, "mean_absolute_difference_as_percent_of_the_mean_size": 2.5, "mean_absolute_difference_in_changes_between_members_as_percent_of_their_mean_size": 3.6}, "ωB97M-V in C-PCM against ωB97M-V": {"on_each_member's_sign": {"agree": 2, "disagree": 0}, "on_each_pair's_order": {"agree": 1, "disagree": 0}, "mean_difference": 10.0, "mean_absolute_difference_as_percent_of_the_mean_size": 11.8, "mean_absolute_difference_in_changes_between_members_as_percent_of_their_mean_size": 57.3}}}]}